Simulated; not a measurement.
{"material": "Imma Ca₃GeO(001) on Pm-3m RbHgF₃(110)", "family": "junctions of semiconductors and insulators", "design": {"substrate": "RbHgF3", "film": "Ca3GeO", "fit": 1}, "method": "One abrupt interface between two stoichiometric slabs in vacuum, at 0 K, with the film strained to the substrate. Indices are on the axes of each space group's standard setting. Each crystal was relaxed beforehand in r²SCAN+rVV10 in VASP. The learned potential PET-MAD ranked its faces and endings, and with D3 chose the arrangement, and but for magnetic metals and some other magnets set the film's thinning and inner displacements and each slab's far face, which DFT holds as they are. r²SCAN+rVV10 in our DFT code (PAW, 480 eV, dipole correction) relaxed up to 6 Å on each side of the interface, and the same atoms of each slab alone, for up to three pairs of endings. The values are those of the pair with the highest work of separation less the cost of its two cuts, which is the potential's less what the bare slabs gain in DFT. Band edges are those of the unstrained bulk crystals in HSE06, plus any spin–orbit shift from r²SCAN in VASP, lined up by the atoms' potentials in each slab's middle, and followed to the interface along any field there.", "check_against_measurements": {"summary": "The valence offsets were compared with published measurements on 103 pairs, whatever face was measured, and the conduction offsets on 40, many of them derived from measured gaps. They were 0.91 and 0.93 eV off (root mean square). Half of the valence offsets were within 0.38 eV, but 19 missed by over 1 eV, and the worst by 3.9 eV. Sorted afterwards, those with a face that is said to be made neutral by a partly filled plane, or with a warning of a field, did no better than predicting no change, and those with a gap of over 6 eV were about 1.2 eV off. The work and the dipole are unchecked. About a fifth of the library was added after this comparison: most of its magnets, ordered alloys and semimetals, every crystal of over 24 atoms, and those with Pr, Nd or a noble gas.", "properties": {"valence offset": {"bar": "missed, with a mean error in a change of 0.92 eV, against a bar of 0.35 and 1.76 for predicting no change", "least_change_taken_as_resolved": "0.95 eV"}, "conduction offset": {"bar": "missed, with a mean error in a change of 0.70 eV, against a bar of 0.35 and 1.42 for predicting no change", "least_change_taken_as_resolved": "0.95 eV"}}}, "known_limit": "Our DFT code often warns that a k-mesh, which is shifted off Γ, lacks the crystal's symmetry. For 107 bulk crystals with that warning, the HSE06 gaps were within 0.1 eV of VASP's. Its effect on the slabs is untested.", "warnings": ["Nothing tests how far the two crystals would react in time, or whether this interface could be grown. Other faces, endings or oxygen contents can give very different values."], "caution": "Some of these results are doubtful; see the notes after them.", "substrate": {"formula": "RbHgF3", "space_group": "Pm-3m", "lattice_lengths_A": [4.53, 4.53, 4.53], "face": "(110)", "cells_in_the_ending": 1, "outer_planes_before_relaxing": "F, RbHgF at 1.6 Å (the cut goes through a plane of F₂, and leaves it partly filled, with F)", "on_the_relaxed_bare_face": "each element's outermost atom lies at a depth of 0.0 Å for F, 1.2 Å for Hg and 1.2 Å for Rb", "hse06_gap_eV": 2.22, "r2scan_rvv10_gap_without_spin_orbit_coupling_eV": 1.08, "spin_orbit_coupling_included": true, "bare_ionisation_energy_eV": 7.3, "bare_electron_affinity_eV": 5.08}, "film": {"formula": "Ca3GeO", "space_group": "Imma", "lattice_lengths_A": [6.639, 9.387, 6.67], "face": "(001)", "cells_in_the_ending": 1, "outer_planes_before_relaxing": "Ca₂, CaGe₂O₂ at 1.6 Å, Ca at 2.0 Å (the cut goes through a plane of Ca₄, and leaves it partly filled, with Ca₂)", "on_the_relaxed_bare_face": "each element's outermost atom lies at a depth of 0.0 Å for Ca, 1.2 Å for O and 1.5 Å for Ge", "note": "The lattice lengths are the unstrained crystal's, and the bare levels the strained film's.", "hse06_gap_eV": 0.61, "r2scan_rvv10_gap_without_spin_orbit_coupling_eV": 0.4, "spin_orbit_coupling_included": true, "bare_ionisation_energy_eV": 1.79, "bare_electron_affinity_eV": 1.18}, "fit": "1 cell of Ca₃GeO(001) on 2 of RbHgF₃(110), with [100] along [1-10], in 58.0 Å² and 140 atoms; the film is strained by −3.5% and −3.5% in the plane and +2.1% along its normal", "values": {"valence_offset_eV": 2.45, "conduction_offset_eV": 0.83, "work_of_separation_J_per_m2": 3.08, "shortest_distance_across_A": 2.15, "interface_dipole_eV": -3.07, "alignment": "a broken gap (type III), with the lower conduction edge in RbHgF₃ and the higher valence edge in Ca₃GeO"}, "standard_errors": {"valence_offset_eV": 0.2, "conduction_offset_eV": 0.2, "interface_dipole_eV": 0.2}, "definitions": {"valence_offset_eV": "The film's valence edge less the substrate's.", "conduction_offset_eV": "The film's conduction edge less the substrate's.", "work_of_separation_J_per_m2": "The energy to part the interface into two relaxed slabs, with the film still strained.", "shortest_distance_across_A": "The shortest distance between an atom of the substrate and one of the film.", "interface_dipole_eV": "How far joining raises the film's levels against the substrate's, from where a common vacuum level puts them.", "standard_errors": "Rough allowances for tied endings, a field in a slab, charge in r²SCAN's bands or a semimetal's gap on the k-mesh. They aren't statistical, and leave out the method's own error."}, "search": ["the learned potential PET-MAD, with D3's dispersion, relaxed 32 placings, and has a work of separation of 3.18 J/m² for this one", "RbHgF₃ ends, before relaxing and in one cell of its face, in F, RbHgF at 1.6 Å (the cut goes through a plane of F₂, and leaves it partly filled, with F)", "Ca₃GeO ends, before relaxing and in one cell of its face, in Ca₂, CaGe₂O₂ at 1.6 Å, Ca at 2.0 Å (the cut goes through a plane of Ca₄, and leaves it partly filled, with Ca₂)"], "other_endings": [], "bonding": "shortest distance across 2.15 Å (Ca–F, the film's atom first); contacts within 1.17 times their covalent radii and 0.7 Å of both atoms' shortest: Ca–F 17.2 per nm² at 2.15–2.35 Å", "structure": {"cell_A": [[0.0, 6.406, 0.0], [-9.059, 0.0, 0.0], [0.0, 0.0, 60.48]], "symbols": "F Rb Hg F F F Rb Hg F F F Rb Hg F F F Rb Hg F F F Rb Hg F F F Rb Hg F F F Rb Hg F F F Rb Hg F F F Rb Hg F F F Rb Hg F F F Rb Hg F F F Rb Hg F F F Rb Hg F F F Rb Hg F F Ca Ca Ca Ge O O Ge Ca Ca Ca Ca Ca Ca Ge O O Ge Ca Ca Ca Ca Ca Ca Ge O O Ge Ca Ca Ca Ca Ca Ca Ge O O Ge Ca Ca Ca Ca Ca Ca Ge O O Ge Ca Ca Ca Ca Ca Ca Ge O O Ge Ca Ca Ca Ca Ca Ca Ge O O Ge Ca Ca Ca", "substrate_atoms": 70, "positions_from_the_learned_potential_A": [[-2.27, 4.7, 7.02], [-4.53, 5.85, 8.29], [-2.26, 2.96, 8.16], [-4.53, 2.86, 8.67], [-2.26, 1.02, 9.05], [-2.28, 4.53, 10.02], [-4.54, 3.27, 11.45], [-2.26, 0.03, 11.21], [-4.53, 0.18, 11.33], [-2.26, 4.8, 12.85], [-2.26, 1.6, 12.85], [-4.53, 0.0, 14.45], [-2.26, 3.2, 14.45], [-4.53, 3.2, 14.45], [-2.26, 1.6, 16.05], [-2.26, 4.8, 16.05], [-4.53, 3.2, 17.66], [-2.26, 0.0, 17.66], [-4.53, 0.0, 17.66], [-2.26, 4.8, 19.26], [-2.26, 1.6, 19.26], [-4.53, 0.0, 20.86], [-2.26, 3.2, 20.86], [-4.53, 3.2, 20.86], [-2.26, 1.6, 22.46], [-2.26, 4.8, 22.46], [-4.53, 3.2, 23.78], [-2.24, 0.01, 24.07], [-4.52, 6.21, 23.86], [-2.14, 4.94, 25.79], [-2.35, 1.7, 25.63], [-4.46, 0.11, 26.64], [-2.99, 3.31, 27.58], [-4.37, 0.26, 29.32], [-1.6, 5.94, 28.85], [-6.8, 4.7, 7.02], [-9.06, 5.85, 8.29], [-6.79, 2.96, 8.16], [-9.06, 2.86, 8.67], [-6.79, 1.02, 9.05], [-6.81, 4.53, 10.02], [-0.01, 3.27, 11.45], [-6.79, 0.03, 11.21], [-9.06, 0.18, 11.33], [-6.79, 4.8, 12.85], [-6.79, 1.6, 12.85], [0.0, 0.0, 14.45], [-6.79, 3.2, 14.45], [0.0, 3.2, 14.45], [-6.79, 1.6, 16.05], [-6.79, 4.8, 16.05], [0.0, 3.2, 17.66], [-6.79, 0.0, 17.66], [0.0, 0.0, 17.66], [-6.79, 4.8, 19.26], [-6.79, 1.6, 19.26], [0.0, 0.0, 20.86], [-6.79, 3.2, 20.86], [0.0, 3.2, 20.86], [-6.79, 1.6, 22.46], [-6.79, 4.8, 22.46], [-0.04, 3.24, 23.86], [-6.78, 0.03, 24.1], [-9.03, 0.22, 23.93], [-6.88, 5.13, 25.96], [-6.61, 1.78, 25.68], [-9.06, 0.4, 26.76], [-6.41, 3.2, 27.72], [-0.5, 2.13, 29.39], [-7.81, 5.76, 29.4], [-1.19, 4.75, 53.45], [-5.71, 4.75, 53.46], [-7.98, 0.77, 52.63], [-3.45, 3.77, 52.03], [-1.15, 0.33, 52.26], [-5.75, 0.33, 52.27], [-7.98, 3.79, 51.98], [-3.45, 0.64, 52.28], [-5.8, 2.17, 50.62], [-1.09, 2.18, 50.62], [-1.02, 5.47, 50.34], [-5.88, 5.47, 50.35], [-3.45, 3.74, 49.08], [-7.98, 0.57, 48.74], [-5.7, 3.74, 48.78], [-1.2, 3.74, 48.78], [-3.45, 0.56, 48.85], [-7.98, 3.67, 48.56], [-1.39, 5.33, 47.1], [-5.5, 5.34, 47.11], [-5.5, 2.14, 47.1], [-1.39, 2.12, 47.11], [-7.97, 0.53, 45.74], [-3.45, 3.73, 45.37], [-1.18, 0.53, 45.4], [-5.71, 0.53, 45.4], [-7.98, 3.73, 45.43], [-3.45, 0.53, 45.07], [-5.91, 2.12, 43.69], [-0.97, 2.14, 43.7], [-0.97, 5.34, 43.69], [-5.92, 5.33, 43.71], [-3.45, 3.73, 42.33], [-7.98, 0.53, 41.97], [-5.71, 3.73, 42.0], [-1.18, 3.73, 42.0], [-3.45, 0.53, 42.02], [-7.98, 3.73, 41.66], [-1.39, 5.33, 40.29], [-5.5, 5.34, 40.3], [-5.5, 2.14, 40.29], [-1.39, 2.12, 40.3], [-7.97, 0.53, 38.93], [-3.45, 3.73, 38.56], [-1.18, 0.53, 38.59], [-5.71, 0.53, 38.59], [-7.98, 3.73, 38.62], [-3.45, 0.53, 38.26], [-5.91, 2.12, 36.88], [-0.97, 2.14, 36.9], [-0.97, 5.34, 36.88], [-5.92, 5.33, 36.9], [-3.45, 3.73, 35.31], [-7.98, 0.53, 35.29], [-5.72, 3.75, 35.28], [-1.16, 3.73, 35.26], [-3.45, 0.55, 35.25], [-7.96, 3.66, 35.03], [-1.19, 5.43, 33.35], [-5.7, 5.42, 33.51], [-5.58, 2.04, 33.1], [-1.31, 2.11, 33.36], [-8.13, 1.01, 30.89], [-3.4, 3.8, 31.99], [-1.06, 0.56, 31.82], [-6.14, 0.35, 31.82], [-7.92, 3.73, 32.19], [-2.48, 1.1, 30.13], [-0.52, 4.32, 29.74], [-5.7, 5.23, 30.21]], "relaxed_positions_A": [[-2.27, 4.7, 7.02], [-4.53, 5.85, 8.29], [-2.26, 2.96, 8.16], [-4.53, 2.86, 8.67], [-2.26, 1.02, 9.05], [-2.28, 4.53, 10.02], [-4.54, 3.27, 11.45], [-2.26, 0.03, 11.21], [-4.53, 0.18, 11.33], [-2.26, 4.8, 12.85], [-2.26, 1.6, 12.85], [-4.53, 0.0, 14.45], [-2.26, 3.2, 14.45], [-4.53, 3.2, 14.45], [-2.26, 1.6, 16.05], [-2.26, 4.8, 16.05], [-4.53, 3.2, 17.66], [-2.26, 0.0, 17.66], [-4.53, 0.0, 17.66], [-2.26, 4.8, 19.26], [-2.26, 1.6, 19.26], [-4.53, 0.0, 20.86], [-2.26, 3.2, 20.86], [-4.53, 3.2, 20.86], [-2.26, 1.6, 22.46], [-2.26, 4.8, 22.46], [-4.53, 3.2, 23.83], [-2.24, 0.01, 24.07], [-4.52, 6.22, 23.82], [-2.1, 4.94, 25.76], [-2.32, 1.7, 25.57], [-4.44, 0.1, 26.62], [-3.01, 3.31, 27.63], [-4.35, 0.22, 29.31], [-1.59, 5.93, 28.84], [-6.8, 4.7, 7.02], [-9.06, 5.85, 8.29], [-6.79, 2.96, 8.16], [-9.06, 2.86, 8.67], [-6.79, 1.02, 9.05], [-6.81, 4.53, 10.02], [-0.01, 3.27, 11.45], [-6.79, 0.03, 11.21], [-9.06, 0.18, 11.33], [-6.79, 4.8, 12.85], [-6.79, 1.6, 12.85], [0.0, 0.0, 14.45], [-6.79, 3.2, 14.45], [0.0, 3.2, 14.45], [-6.79, 1.6, 16.05], [-6.79, 4.8, 16.05], [0.0, 3.2, 17.66], [-6.79, 0.0, 17.66], [0.0, 0.0, 17.66], [-6.79, 4.8, 19.26], [-6.79, 1.6, 19.26], [0.0, 0.0, 20.86], [-6.79, 3.2, 20.86], [0.0, 3.2, 20.86], [-6.79, 1.6, 22.46], [-6.79, 4.8, 22.46], [-0.05, 3.23, 23.89], [-6.77, 0.03, 24.1], [-9.02, 0.22, 23.88], [-6.85, 5.1, 25.9], [-6.58, 1.76, 25.62], [-9.04, 0.4, 26.77], [-6.4, 3.18, 27.75], [-0.51, 2.13, 29.36], [-7.81, 5.75, 29.4], [-1.21, 4.75, 53.42], [-5.73, 4.75, 53.42], [-8.0, 0.77, 52.59], [-3.47, 3.77, 51.99], [-1.17, 0.33, 52.23], [-5.77, 0.33, 52.23], [-8.0, 3.79, 51.94], [-3.47, 0.64, 52.24], [-5.82, 2.18, 50.58], [-1.11, 2.18, 50.58], [-1.04, 5.47, 50.31], [-5.9, 5.47, 50.31], [-3.47, 3.74, 49.04], [-8.0, 0.57, 48.7], [-5.72, 3.74, 48.74], [-1.21, 3.74, 48.74], [-3.47, 0.56, 48.81], [-8.0, 3.67, 48.53], [-1.4, 5.33, 47.06], [-5.52, 5.34, 47.07], [-5.52, 2.14, 47.06], [-1.41, 2.13, 47.07], [-7.99, 0.53, 45.7], [-3.47, 3.73, 45.33], [-1.2, 0.53, 45.36], [-5.73, 0.53, 45.36], [-8.0, 3.74, 45.39], [-3.47, 0.53, 45.03], [-5.93, 2.12, 43.66], [-0.99, 2.14, 43.67], [-0.99, 5.35, 43.66], [-5.94, 5.33, 43.67], [-3.46, 3.74, 42.29], [-8.0, 0.53, 41.93], [-5.73, 3.73, 41.96], [-1.2, 3.73, 41.96], [-3.47, 0.53, 41.99], [-7.99, 3.73, 41.62], [-1.4, 5.33, 40.25], [-5.52, 5.34, 40.26], [-5.52, 2.14, 40.25], [-1.41, 2.13, 40.26], [-7.99, 0.53, 38.89], [-3.47, 3.73, 38.52], [-1.2, 0.53, 38.55], [-5.73, 0.53, 38.55], [-8.0, 3.74, 38.58], [-3.47, 0.53, 38.22], [-5.93, 2.12, 36.85], [-0.99, 2.14, 36.86], [-0.99, 5.35, 36.85], [-5.94, 5.33, 36.86], [-3.47, 3.74, 35.27], [-8.01, 0.53, 35.26], [-5.74, 3.74, 35.24], [-1.18, 3.74, 35.22], [-3.47, 0.55, 35.26], [-7.98, 3.67, 35.04], [-1.2, 5.43, 33.34], [-5.74, 5.43, 33.5], [-5.62, 2.07, 33.09], [-1.3, 2.12, 33.36], [-8.14, 1.02, 30.87], [-3.42, 3.82, 32.05], [-1.07, 0.57, 31.8], [-6.16, 0.35, 31.8], [-7.94, 3.74, 32.2], [-2.47, 1.08, 30.11], [-0.52, 4.3, 29.74], [-5.71, 5.23, 30.22]], "largest_force_eV_per_A": 0.017}, "notes_on_the_results": {"warnings": ["RbHgF₃'s bare levels, and so the dipole, are those of its partly filled plane, and may be far from a real surface's. So may the line-up, where the crystals hardly bond.", "Ca₃GeO's bare levels, and so the dipole, are those of its partly filled plane, and may be far from a real surface's. So may the line-up, where the crystals hardly bond.", "In r²SCAN's narrower gaps the two crystals' bands overlap, so charge that passes between them may make the offsets too small.", "The joined cell has rearranged, moving an atom of F in RbHgF₃ by 4.0 Å and an atom of Ca in Ca₃GeO by 1.7 Å, and another search could end elsewhere.", "The crystals have begun to react or mix, and the values include that. These atoms have lost at least half of their shortest bonds to their own crystal, and are bonded to the other: 2 Hg of RbHgF₃ (from F to Ca), 4 F of RbHgF₃ (from Hg to Ca) and 2 Ca of Ca₃GeO (from O to F)."]}, "run_times": ["structure search with the learned potential PET-MAD and D3 (140 atoms): 756 s on 16 vCPUs (AMD EPYC).", "r²SCAN+rVV10 potentials and edges of a bulk crystal in our DFT code, 2 runs (5 to 10 atoms): 4 to 11 s each on 16 vCPUs (AMD EPYC).", "HSE06 band edges of a bulk crystal in our DFT code, 2 runs (5 to 10 atoms): 5 to 8 s each on 16 vCPUs (AMD EPYC).", "r²SCAN+rVV10 relaxation of a slab in our DFT code, 2 runs (70 to 140 atoms): 90 to 520 s each on 16 vCPUs (AMD EPYC, Intel Xeon).", "r²SCAN+rVV10 single point of a slab in our DFT code, 2 runs (70 to 140 atoms): 104 to 420 s each on 16 vCPUs (Intel Xeon).", "r²SCAN+rVV10 relaxation of a slab in our DFT code (70 atoms): 406 s on 16 vCPUs (Intel Xeon).", "r²SCAN+rVV10 single point of a slab in our DFT code (70 atoms): 533 s on 16 vCPUs (Intel Xeon)."]}